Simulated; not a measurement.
{"formula": "Fr2RbInF6", "space_group": "Fm-3m", "property": "elastic stiffness", "method": {"name": "r²SCAN, from the stresses under strains of about 1% with the atoms relaxed, at 0 K", "program": "dft", "known_error": "In our tests of r²SCAN on semiconductors and insulators without moments, the bulk modulus was typically 6% from the measured one (167 crystals), and the shear modulus 4%, mostly too high (57)."}, "notes": ["The constants are the independent ones, in Voigt's notation.", "The first three moduli are a polycrystal's, as Hill's means of Reuss's and Voigt's bounds, and they give the sound speeds and the Debye temperature. The hydrostatic bulk modulus is a single crystal's, in the limit of zero pressure. The minimum conductivity is Cahill's estimate of what vibrations alone would carry in the same solid fully disordered, at high temperature, and isn't the crystal's.", "An elastically stable crystal can still have unstable vibrations.", "The values leave out spin–orbit coupling.", "The remaining notes are on the crystal's structure and ground state.", "Nearly all the compounds of Fr from which the hull is built are copies of like elements' compounds, so a missing competing phase is likelier than usual.", "The gap of a halide in r²SCAN is typically 25 to 35% too narrow, by our tests."], "values": {"bulk_modulus_GPa": 34.8, "shear_modulus_GPa": 14.9, "young_modulus_GPa": 39.1, "poisson_ratio": 0.31, "elastically_stable": true, "elastic_constants_GPa": {"C11": 71.3, "C12": 16.5, "C44": 9.7}, "density_g_per_cm3": 5.84, "hydrostatic_bulk_modulus_GPa": 34.8, "bulk_modulus_bounds_GPa": [34.8, 34.8], "shear_modulus_bounds_GPa": [13.0, 16.8], "universal_anisotropy_index": 1.4, "bulk_over_shear_modulus": 2.34, "young_moduli_along_x_y_z_GPa": [65.1, 65.1, 65.1], "linear_compressibilities_along_x_y_z_per_TPa": [9.59, 9.59, 9.59], "longitudinal_sound_speed_km_per_s": 3.06, "transverse_sound_speed_km_per_s": 1.6, "mean_sound_speed_km_per_s": 1.79, "debye_temperature_K": 191, "minimum_lattice_thermal_conductivity_W_per_m_K": 0.45}, "structure": {"cell": {"a": 9.529}, "sites": [["Fr", "8c", 0.25, 0.25, 0.25], ["Rb", "4a", 0, 0, 0], ["In", "4b", 0.5, 0.5, 0.5], ["F", "24e", 0.2815, 0, 0]], "relaxed_in": "r²SCAN", "starting_structure": "a guess, made by putting other elements into another crystal's structure, with its cell estimated from like compounds, by learned potentials and a fit to DFT's volumes"}, "ground_state": {"method": "r²SCAN", "program": "dft", "energy_above_hull_meV_per_atom": 0, "magnetic_order": "none"}, "run_times": {"this_property": ["r²SCAN relaxation in a fixed cell for the elastic constants, 2 runs (10 atoms, 5×5×5 k-mesh, 5 steps): 24 to 28 s each on 16 vCPUs (Intel Xeon)."]}}